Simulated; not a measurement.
{"formula": "YRh2In5", "space_group": "Immm", "property": "plasma frequency and Fermi velocity", "method": {"name": "r²SCAN", "program": "The DFT code and BoltzTraP2 26.3.1", "known_error": "In our tests on 28 metals, its plasma frequencies missed the measured ones by 13% in the median and were mostly too high, most of all in the magnets Fe and FeSn, at 1.7 and 2.6 times the measured."}, "notes": ["BoltzTraP2 interpolated the bands from 524 irreducible k-points. The sums over the Fermi surface are at 300 K, without spin–orbit coupling. The plasma frequency is Drude's, unscreened. All electrons are taken to have one mean free path λ, which isn't calculated. Correlations that make electrons heavier are left out."], "structure": {"cell": {"a": 4.003, "b": 8.349, "c": 10.352}, "sites": [["Y", "2a", 0, 0, 0], ["Rh", "4j", 0.5, 0, 0.2411], ["In", "2d", 0.5, 0, 0.5], ["In", "8l", 0, 0.1973, 0.3477]], "relaxed_in": "r²SCAN", "starting_structure": "a guess, made by putting other elements into a known structure and scaling its cell"}, "values": {"plasma_frequency_eV": 4.24, "rms_fermi_velocity_1e5_m_per_s": 6.39, "resistivity_times_mean_free_path_1e-16_ohm_m2": 18.4, "lowest_plasma_frequency_eV": 3.78, "highest_plasma_frequency_eV": 4.84, "resistivity_times_mean_free_path_along_best_axis_1e-16_ohm_m2": 13.4, "resistivity_times_mean_free_path_along_worst_axis_1e-16_ohm_m2": 23.1}, "ground_state": {"method": "r²SCAN", "program": "dft", "energy_above_hull_meV_per_atom": 114, "magnetic_order": "none"}, "notes_on_the_results": {"notes": ["The plasma frequency is 4.84 eV along a, 4.04 along c and 3.78 along b, with a root mean square of 4.24. On their own k-mesh, these sums have 0.37 states per eV and atom at the Fermi level.", "The resistivity times λ is 13.4 × 10⁻¹⁶ Ω m² along a, 22.1 along c and 23.1 along b, with a harmonic mean of 18.4."]}, "run_times": {"this_property": ["r²SCAN single point with band energies (8 atoms, 288 k-points, bands at 78 k-points): 21 s on 4 vCPUs (AMD EPYC).", "r²SCAN single point with band energies, 4 runs (8 atoms, 288 k-points): from 10 s (bands at 192 k-points) to 16 s (bands at 524 k-points) on 16 vCPUs (AMD EPYC), summing to 51 s.", "BoltzTraP2, band interpolation and Boltzmann transport, 3 runs (8 atoms): from 5 s (5 bands, 78 irreducible k-points) to 6 s (6 bands, 524 irreducible k-points) on 4 vCPUs (Intel Xeon), summing to 16 s.", "Together these used 16 vCPU-minutes."]}}